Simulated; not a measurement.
{"material": "Pnma YCuS₂(100) on C2/c Li₃TaO₄(001)", "family": "junctions of semiconductors and insulators", "design": {"substrate": "Li3TaO4", "film": "YCuS2", "fit": 1}, "method": "One abrupt interface between two stoichiometric slabs in vacuum, at 0 K, with the film strained to the substrate. Indices are on the axes of each space group's standard setting. Each crystal was relaxed beforehand in r²SCAN+rVV10 in VASP. The learned potential PET-MAD ranked its faces and endings, and with D3 chose the arrangement, and but for magnetic metals and some other magnets set the film's thinning and inner displacements and each slab's far face, which DFT holds as they are. r²SCAN+rVV10 in our DFT code (PAW, 480 eV, dipole correction) relaxed up to 6 Å on each side of the interface, and the same atoms of each slab alone, for up to three pairs of endings. The values are those of the pair with the highest work of separation less the cost of its two cuts, which is the potential's less what the bare slabs gain in DFT. Band edges are those of the unstrained bulk crystals in HSE06, plus any spin–orbit shift from r²SCAN in VASP, lined up by the atoms' potentials in each slab's middle, and followed to the interface along any field there.", "check_against_measurements": {"summary": "The valence offsets were compared with published measurements on 103 pairs, whatever face was measured, and the conduction offsets on 40, many of them derived from measured gaps. They were 0.91 and 0.93 eV off (root mean square). Half of the valence offsets were within 0.38 eV, but 19 missed by over 1 eV, and the worst by 3.9 eV. Sorted afterwards, those with a face that is said to be made neutral by a partly filled plane, or with a warning of a field, did no better than predicting no change, and those with a gap of over 6 eV were about 1.2 eV off. The work and the dipole are unchecked. About a fifth of the library was added after this comparison: most of its magnets, ordered alloys and semimetals, every crystal of over 24 atoms, and those with Pr, Nd or a noble gas.", "properties": {"valence offset": {"bar": "missed, with a mean error in a change of 0.92 eV, against a bar of 0.35 and 1.76 for predicting no change", "least_change_taken_as_resolved": "0.95 eV"}, "conduction offset": {"bar": "missed, with a mean error in a change of 0.70 eV, against a bar of 0.35 and 1.42 for predicting no change", "least_change_taken_as_resolved": "0.95 eV"}}}, "warnings": ["Only those faces of Li₃TaO₄ that have small cells were tried, so it may have one of lower energy.", "Nothing tests how far the two crystals would react in time, or whether this interface could be grown. Other faces, endings or oxygen contents can give very different values."], "caution": "Some of these results are doubtful; see the notes after them.", "substrate": {"formula": "Li3TaO4", "space_group": "C2/c", "lattice_lengths_A": [8.431, 8.459, 9.246], "face": "(001)", "cells_in_the_ending": 1, "outer_planes_before_relaxing": "Li₃TaO₄, Li₃TaO₄ at 2.1 Å", "on_the_relaxed_bare_face": "each element's outermost atom lies at a depth of 0.0 Å for O, 0.2 Å for Li and 0.5 Å for Ta", "hse06_gap_eV": 6.16, "r2scan_rvv10_gap_without_spin_orbit_coupling_eV": 5.12, "spin_orbit_coupling_included": true, "bare_ionisation_energy_eV": 7.66, "bare_electron_affinity_eV": 1.51}, "film": {"formula": "YCuS2", "space_group": "Pnma", "lattice_lengths_A": [13.398, 3.93, 6.229], "face": "(100)", "cells_in_the_ending": 1, "outer_planes_before_relaxing": "S, Y at 0.9 Å, CuS at 2.2 Å", "on_the_relaxed_bare_face": "each element's outermost atom lies at a depth of 0.0 Å for S, 1.1 Å for Y and 2.1 Å for Cu", "note": "The lattice lengths are the unstrained crystal's, and the bare levels the strained film's.", "hse06_gap_eV": 2.65, "r2scan_rvv10_gap_without_spin_orbit_coupling_eV": 1.89, "spin_orbit_coupling_included": true, "bare_ionisation_energy_eV": 6.2, "bare_electron_affinity_eV": 3.55}, "fit": "3 cells of YCuS₂(100) on 2 of Li₃TaO₄(001), with [001] along [1-10], in 71.3 Å² and 232 atoms; the film is strained by +1.3% and −4.1% in the plane and +2.1% along its normal", "values": {"valence_offset_eV": 3.28, "conduction_offset_eV": -0.22, "work_of_separation_J_per_m2": 0.81, "shortest_distance_across_A": 2.2, "interface_dipole_eV": 1.82, "alignment": "straddling (type I), with the lower conduction edge in YCuS₂ and the higher valence edge in YCuS₂"}, "standard_errors": {}, "definitions": {"valence_offset_eV": "The film's valence edge less the substrate's.", "conduction_offset_eV": "The film's conduction edge less the substrate's.", "work_of_separation_J_per_m2": "The energy to part the interface into two relaxed slabs, with the film still strained.", "shortest_distance_across_A": "The shortest distance between an atom of the substrate and one of the film.", "interface_dipole_eV": "How far joining raises the film's levels against the substrate's, from where a common vacuum level puts them."}, "search": ["the learned potential PET-MAD, with D3's dispersion, relaxed 32 placings of 2 pairs of endings, and has a work of separation of 0.91 J/m² for this one", "Li₃TaO₄ ends, before relaxing and in one cell of its face, in Li₃TaO₄, Li₃TaO₄ at 2.1 Å", "YCuS₂ ends, before relaxing and in one cell of its face, in S, Y at 0.9 Å, CuS at 2.2 Å"], "other_endings": ["in the same DFT with Li₃TaO₄ ending in Li₃TaO₄, Li₃TaO₄ at 2.2 Å, which ranks 0.05 J/m² behind: valence offset +2.75 eV, conduction offset −0.75 eV, dipole +1.29 eV and work of separation 0.76 J/m², with a bare ionisation energy of 7.67 eV for Li₃TaO₄ and Y–O nearest across (its joined cell's furthest atom, of O, moved 3.11 Å; less sure, for a rearranged joined cell and the start of a reaction or of mixing)"], "bonding": "shortest distance across 2.20 Å (Y–O, the film's atom first); contacts within 1.17 times their covalent radii and 0.7 Å of both atoms' shortest: Y–O 4.2 per nm² at 2.20–2.27 Å, S–Li 5.6 per nm² at 2.34–2.48 Å, S–Ta 1.4 per nm² at 2.74 Å", "structure": {"cell_A": [[5.971, 0.0, 0.0], [-0.04, 11.943, 0.0], [0.0, 0.0, 53.76]], "symbols": "O Li O Ta Li O O Li Li O O Li Ta O Li O O Li O Ta Li O O Li Li O O Li Ta O Li O O Li O Ta Li O O Li Li O O Li Ta O Li O O Li O Ta Li O O Li Li O O Li Ta O Li O O Li O Ta Li O O Li Li O O Li Ta O Li O O Li O Ta Li O O Li Li O O Li Ta O Li O O Li O Ta Li O O Li Li O O Li Ta O Li O O Li O Ta Li O O Li Li O O Li Ta O Li O O Li O Ta Li O O Li Li O O Li Ta O Li O O Li O Ta Li O O Li Li O O Li Ta O Li O S Y Cu S S Cu Y S S Y Cu S S Cu Y S S Y Cu S S Cu Y S S Y Cu S S Cu Y S S Y Cu S S Cu Y S S Y Cu S S Cu Y S S Y Cu S S Cu Y S S Y Cu S S Cu Y S S Y Cu S S Cu Y S", "substrate_atoms": 160, "positions_from_the_learned_potential_A": [[0.97, 1.98, 6.68], [5.23, 0.83, 6.81], [3.63, 5.46, 6.61], [2.15, 0.55, 7.1], [5.08, 4.14, 6.91], [0.8, 5.2, 7.04], [3.64, 2.21, 7.12], [2.08, 3.59, 6.9], [0.75, 2.28, 8.93], [2.33, 0.77, 8.99], [5.16, 3.73, 8.98], [0.45, 5.23, 9.06], [3.95, 2.31, 9.02], [5.18, 0.87, 9.1], [3.83, 5.28, 9.23], [2.32, 3.64, 9.15], [3.62, 2.33, 11.01], [2.15, 0.76, 11.05], [0.79, 5.15, 11.06], [2.03, 3.72, 11.11], [5.47, 0.77, 11.11], [0.8, 2.31, 11.18], [3.64, 5.14, 11.21], [5.2, 3.74, 11.22], [3.72, 2.26, 13.07], [2.32, 3.82, 13.08], [5.16, 0.69, 13.12], [0.75, 1.99, 13.17], [3.72, 5.43, 13.17], [2.31, 0.7, 13.22], [0.73, 5.32, 13.25], [5.14, 3.84, 13.26], [3.8, 5.13, 15.14], [2.24, 3.65, 15.15], [0.67, 2.3, 15.18], [5.22, 3.53, 15.23], [2.23, 1.01, 15.23], [3.79, 2.3, 15.28], [0.64, 5.15, 15.32], [5.23, 0.73, 15.33], [3.73, 5.22, 17.19], [5.3, 3.83, 17.19], [2.18, 0.68, 17.23], [3.47, 2.25, 17.28], [0.94, 5.23, 17.29], [2.18, 3.81, 17.34], [0.83, 2.24, 17.37], [5.33, 0.67, 17.38], [0.63, 5.31, 19.25], [5.13, 3.74, 19.26], [3.78, 2.17, 19.29], [5.02, 0.75, 19.34], [2.48, 3.73, 19.35], [3.77, 5.29, 19.4], [0.66, 2.15, 19.44], [2.22, 0.76, 19.44], [0.73, 5.24, 21.24], [5.31, 0.84, 21.31], [2.14, 3.71, 21.31], [3.66, 4.98, 21.39], [0.73, 2.47, 21.4], [5.24, 3.66, 21.48], [3.67, 2.37, 21.27], [2.21, 0.96, 21.56], [0.77, 2.17, 23.37], [5.16, 0.74, 23.3], [3.56, 5.17, 23.39], [2.16, 0.61, 23.55], [5.05, 3.89, 23.46], [0.71, 5.28, 23.68], [3.71, 2.12, 24.21], [2.14, 3.68, 23.81], [0.45, 2.18, 25.88], [1.91, 0.7, 25.47], [4.55, 3.45, 26.8], [0.96, 5.12, 25.71], [3.25, 2.25, 26.11], [4.34, 0.68, 26.8], [3.08, 6.07, 26.99], [1.9, 3.51, 25.72], [0.95, 7.95, 6.68], [5.21, 6.8, 6.81], [3.61, 11.44, 6.61], [2.13, 6.52, 7.1], [5.06, 10.11, 6.91], [0.78, 11.17, 7.04], [3.62, 8.18, 7.12], [2.06, 9.56, 6.9], [0.73, 8.25, 8.93], [2.31, 6.74, 8.99], [5.14, 9.7, 8.98], [0.43, 11.2, 9.06], [3.93, 8.28, 9.02], [5.16, 6.84, 9.1], [3.81, 11.26, 9.23], [2.3, 9.61, 9.15], [3.6, 8.31, 11.01], [2.13, 6.73, 11.05], [0.77, 11.12, 11.06], [2.01, 9.7, 11.11], [5.45, 6.74, 11.11], [0.78, 8.28, 11.18], [3.62, 11.11, 11.21], [5.18, 9.71, 11.22], [3.7, 8.23, 13.07], [2.3, 9.79, 13.08], [5.14, 6.66, 13.12], [0.73, 7.96, 13.17], [3.7, 11.4, 13.17], [2.29, 6.67, 13.22], [0.71, 11.29, 13.25], [5.12, 9.81, 13.26], [3.78, 11.1, 15.14], [2.22, 9.62, 15.15], [0.65, 8.27, 15.18], [5.2, 9.5, 15.23], [2.21, 6.98, 15.23], [3.77, 8.27, 15.28], [0.62, 11.12, 15.32], [5.21, 6.71, 15.33], [3.71, 11.19, 17.19], [5.28, 9.8, 17.19], [2.16, 6.66, 17.23], [3.45, 8.22, 17.28], [0.92, 11.2, 17.29], [2.16, 9.78, 17.34], [0.81, 8.21, 17.37], [5.31, 6.64, 17.38], [0.61, 11.28, 19.25], [5.11, 9.71, 19.26], [3.76, 8.14, 19.29], [5.0, 6.72, 19.34], [2.46, 9.7, 19.35], [3.75, 11.26, 19.4], [0.64, 8.12, 19.44], [2.2, 6.73, 19.44], [0.69, 11.21, 21.32], [5.31, 6.79, 21.31], [2.16, 9.63, 21.37], [3.7, 10.98, 21.41], [0.73, 8.4, 21.41], [5.28, 9.64, 21.48], [3.72, 8.28, 21.47], [2.12, 6.78, 21.52], [0.85, 8.11, 23.36], [5.13, 6.51, 23.21], [3.61, 11.38, 23.44], [2.19, 6.45, 23.49], [5.22, 10.06, 23.43], [0.77, 11.28, 23.43], [3.78, 7.93, 23.57], [2.16, 9.79, 23.4], [0.86, 8.46, 25.49], [2.25, 6.89, 25.4], [5.18, 9.63, 25.32], [0.83, 10.92, 25.65], [3.73, 8.46, 25.43], [4.24, 7.56, 27.02], [3.61, 11.25, 25.65], [2.37, 9.7, 25.42], [4.02, 3.93, 47.15], [5.33, 1.94, 46.09], [3.21, 3.94, 45.03], [0.92, 3.94, 44.85], [3.96, 1.94, 43.82], [1.66, 1.95, 43.73], [5.4, 3.94, 42.52], [0.91, 1.95, 41.58], [3.89, 3.94, 40.3], [2.41, 1.95, 39.35], [4.69, 3.94, 38.17], [1.0, 3.92, 38.01], [3.94, 1.95, 37.03], [0.25, 1.94, 36.87], [2.53, 3.92, 35.69], [1.05, 1.93, 34.74], [4.03, 3.92, 33.45], [5.54, 1.92, 32.52], [3.27, 3.95, 31.31], [0.96, 3.94, 31.23], [4.08, 1.94, 30.21], [1.78, 1.95, 30.32], [5.52, 3.82, 28.77], [1.32, 1.88, 28.11], [4.0, 7.91, 47.15], [5.31, 5.93, 46.09], [3.2, 7.92, 45.03], [0.91, 7.92, 44.85], [3.94, 5.92, 43.82], [1.65, 5.93, 43.73], [5.39, 7.92, 42.52], [0.9, 5.93, 41.58], [3.88, 7.92, 40.3], [2.4, 5.93, 39.35], [4.68, 7.92, 38.17], [0.99, 7.91, 38.01], [3.93, 5.93, 37.03], [0.24, 5.92, 36.87], [2.52, 7.9, 35.69], [1.04, 5.91, 34.74], [4.02, 7.9, 33.45], [5.51, 5.91, 32.5], [3.22, 7.95, 31.32], [0.94, 7.91, 31.19], [4.01, 5.85, 30.14], [1.71, 5.92, 30.14], [5.36, 7.93, 28.86], [0.94, 5.91, 27.98], [3.99, 11.89, 47.15], [5.3, 9.91, 46.09], [3.19, 11.9, 45.03], [0.9, 11.9, 44.85], [3.93, 9.9, 43.82], [1.64, 9.92, 43.73], [5.38, 11.9, 42.52], [0.88, 9.91, 41.58], [3.86, 11.9, 40.3], [2.38, 9.91, 39.35], [4.66, 11.9, 38.17], [0.98, 11.89, 38.01], [3.91, 9.91, 37.03], [0.23, 9.9, 36.87], [2.51, 11.88, 35.69], [1.03, 9.89, 34.74], [4.01, 11.88, 33.45], [5.5, 9.9, 32.48], [3.19, 11.87, 31.33], [0.89, 11.89, 31.19], [3.95, 9.93, 30.16], [1.65, 9.96, 30.04], [5.33, 0.04, 28.65], [0.82, 9.93, 27.94]], "relaxed_positions_A": [[0.97, 1.98, 6.68], [5.23, 0.83, 6.81], [3.63, 5.46, 6.61], [2.15, 0.55, 7.1], [5.08, 4.14, 6.91], [0.8, 5.2, 7.04], [3.64, 2.21, 7.12], [2.08, 3.59, 6.9], [0.75, 2.28, 8.93], [2.33, 0.77, 8.99], [5.16, 3.73, 8.98], [0.45, 5.23, 9.06], [3.95, 2.31, 9.02], [5.18, 0.87, 9.1], [3.83, 5.28, 9.23], [2.32, 3.64, 9.15], [3.62, 2.33, 11.01], [2.15, 0.76, 11.05], [0.79, 5.15, 11.06], [2.03, 3.72, 11.11], [5.47, 0.77, 11.11], [0.8, 2.31, 11.18], [3.64, 5.14, 11.21], [5.2, 3.74, 11.22], [3.72, 2.26, 13.07], [2.32, 3.82, 13.08], [5.16, 0.69, 13.12], [0.75, 1.99, 13.17], [3.72, 5.43, 13.17], [2.31, 0.7, 13.22], [0.73, 5.32, 13.25], [5.14, 3.84, 13.26], [3.8, 5.13, 15.14], [2.24, 3.65, 15.15], [0.67, 2.3, 15.18], [5.22, 3.53, 15.23], [2.23, 1.01, 15.23], [3.79, 2.3, 15.28], [0.64, 5.15, 15.32], [5.23, 0.73, 15.33], [3.73, 5.22, 17.19], [5.3, 3.83, 17.19], [2.18, 0.68, 17.23], [3.47, 2.25, 17.28], [0.94, 5.23, 17.29], [2.18, 3.81, 17.34], [0.83, 2.24, 17.37], [5.33, 0.67, 17.38], [0.63, 5.31, 19.25], [5.13, 3.74, 19.26], [3.78, 2.17, 19.29], [5.02, 0.75, 19.34], [2.48, 3.73, 19.35], [3.77, 5.29, 19.4], [0.66, 2.15, 19.44], [2.22, 0.76, 19.44], [0.73, 5.24, 21.26], [5.3, 0.84, 21.3], [2.14, 3.71, 21.31], [3.66, 4.98, 21.4], [0.74, 2.46, 21.41], [5.25, 3.66, 21.47], [3.67, 2.36, 21.29], [2.2, 0.96, 21.56], [0.76, 2.17, 23.37], [5.15, 0.74, 23.33], [3.57, 5.17, 23.39], [2.18, 0.61, 23.57], [5.06, 3.88, 23.48], [0.71, 5.28, 23.68], [3.67, 2.11, 24.2], [2.16, 3.66, 23.83], [0.35, 2.25, 26.0], [1.92, 0.66, 25.48], [4.54, 3.43, 26.82], [0.99, 5.12, 25.74], [3.22, 2.24, 26.15], [4.34, 0.69, 26.83], [3.07, 6.13, 27.07], [1.87, 3.49, 25.72], [0.95, 7.95, 6.68], [5.21, 6.8, 6.81], [3.61, 11.44, 6.61], [2.13, 6.52, 7.1], [5.06, 10.11, 6.91], [0.78, 11.17, 7.04], [3.62, 8.18, 7.12], [2.06, 9.56, 6.9], [0.73, 8.25, 8.93], [2.31, 6.74, 8.99], [5.14, 9.7, 8.98], [0.43, 11.2, 9.06], [3.93, 8.28, 9.02], [5.16, 6.84, 9.1], [3.81, 11.26, 9.23], [2.3, 9.61, 9.15], [3.6, 8.31, 11.01], [2.13, 6.73, 11.05], [0.77, 11.12, 11.06], [2.01, 9.7, 11.11], [5.45, 6.74, 11.11], [0.78, 8.28, 11.18], [3.62, 11.11, 11.21], [5.18, 9.71, 11.22], [3.7, 8.23, 13.07], [2.3, 9.79, 13.08], [5.14, 6.66, 13.12], [0.73, 7.96, 13.17], [3.7, 11.4, 13.17], [2.29, 6.67, 13.22], [0.71, 11.29, 13.25], [5.12, 9.81, 13.26], [3.78, 11.1, 15.14], [2.22, 9.62, 15.15], [0.65, 8.27, 15.18], [5.2, 9.5, 15.23], [2.21, 6.98, 15.23], [3.77, 8.27, 15.28], [0.62, 11.12, 15.32], [5.21, 6.71, 15.33], [3.71, 11.19, 17.19], [5.28, 9.8, 17.19], [2.16, 6.66, 17.23], [3.45, 8.22, 17.28], [0.92, 11.2, 17.29], [2.16, 9.78, 17.34], [0.81, 8.21, 17.37], [5.31, 6.64, 17.38], [0.61, 11.28, 19.25], [5.11, 9.71, 19.26], [3.76, 8.14, 19.29], [5.0, 6.72, 19.34], [2.46, 9.7, 19.35], [3.75, 11.26, 19.4], [0.64, 8.12, 19.44], [2.2, 6.73, 19.44], [0.71, 11.22, 21.35], [5.3, 6.78, 21.3], [2.16, 9.64, 21.37], [3.7, 10.98, 21.43], [0.74, 8.4, 21.42], [5.28, 9.63, 21.47], [3.72, 8.27, 21.5], [2.12, 6.78, 21.52], [0.85, 8.11, 23.36], [5.14, 6.51, 23.21], [3.6, 11.36, 23.43], [2.19, 6.45, 23.51], [5.22, 10.07, 23.44], [0.77, 11.29, 23.43], [3.77, 7.92, 23.57], [2.15, 9.79, 23.43], [0.86, 8.47, 25.64], [2.25, 6.89, 25.4], [5.18, 9.63, 25.32], [0.82, 10.93, 25.69], [3.73, 8.47, 25.44], [4.23, 7.6, 27.04], [3.58, 11.26, 25.72], [2.37, 9.7, 25.42], [3.99, 3.94, 47.17], [5.29, 1.95, 46.1], [3.18, 3.95, 45.04], [0.89, 3.94, 44.87], [3.92, 1.95, 43.83], [1.63, 1.96, 43.74], [5.37, 3.94, 42.53], [0.88, 1.96, 41.59], [3.86, 3.95, 40.31], [2.38, 1.96, 39.36], [4.66, 3.95, 38.18], [0.97, 3.93, 38.02], [3.91, 1.96, 37.04], [0.22, 1.95, 36.89], [2.5, 3.93, 35.7], [1.02, 1.94, 34.76], [4.0, 3.93, 33.47], [5.51, 1.93, 32.55], [3.26, 3.95, 31.31], [0.96, 3.94, 31.25], [4.09, 1.95, 30.22], [1.78, 1.95, 30.36], [5.52, 3.85, 28.83], [1.35, 1.9, 28.13], [3.97, 7.92, 47.17], [5.28, 5.93, 46.1], [3.17, 7.93, 45.04], [0.88, 7.93, 44.87], [3.91, 5.93, 43.83], [1.62, 5.94, 43.74], [5.36, 7.92, 42.53], [0.87, 5.94, 41.59], [3.84, 7.93, 40.31], [2.37, 5.94, 39.36], [4.65, 7.93, 38.18], [0.96, 7.91, 38.02], [3.9, 5.94, 37.04], [0.21, 5.93, 36.89], [2.49, 7.91, 35.7], [1.01, 5.92, 34.76], [3.99, 7.91, 33.47], [5.48, 5.92, 32.53], [3.21, 7.94, 31.32], [0.93, 7.92, 31.22], [3.99, 5.86, 30.13], [1.69, 5.93, 30.19], [5.37, 7.94, 28.9], [0.94, 5.93, 28.0], [3.96, 11.9, 47.17], [5.27, 9.91, 46.1], [3.16, 11.91, 45.04], [0.86, 11.91, 44.87], [3.9, 9.91, 43.83], [1.6, 9.92, 43.74], [5.34, 11.91, 42.53], [0.85, 9.92, 41.59], [3.83, 11.91, 40.31], [2.35, 9.92, 39.36], [4.63, 11.91, 38.18], [0.95, 11.89, 38.02], [3.88, 9.92, 37.04], [0.2, 9.91, 36.89], [2.48, 11.89, 35.7], [1.0, 9.9, 34.76], [3.98, 11.89, 33.47], [5.47, 9.91, 32.52], [3.18, 11.87, 31.34], [0.88, 11.89, 31.19], [3.94, 9.94, 30.16], [1.63, 9.94, 30.1], [5.36, 0.03, 28.69], [0.85, 9.93, 27.96]], "largest_force_eV_per_A": 0.043}, "notes_on_the_results": {"warnings": ["The joined cell has rearranged, moving an atom of O in Li₃TaO₄ by 1.9 Å, and another search could end elsewhere.", "The crystals have begun to react or mix, and the values include that. These atoms have lost at least half of their shortest bonds to their own crystal, and are bonded to the other: 3 O of Li₃TaO₄ (from Li to Y) and 1 Li of Li₃TaO₄ (from O to S)."]}, "run_times": ["structure search with the learned potential PET-MAD and D3 (232 atoms): 602 s on 16 vCPUs (AMD EPYC).", "r²SCAN+rVV10 potentials and edges of a bulk crystal in our DFT code, 2 runs (16 to 32 atoms): 5 to 25 s each on 16 vCPUs (AMD EPYC).", "HSE06 band edges of a bulk crystal in our DFT code (32 atoms): 13 s on 60 vCPUs (AMD EPYC).", "HSE06 band edges of a bulk crystal in our DFT code (16 atoms): 10 s on 16 vCPUs (AMD EPYC).", "r²SCAN+rVV10 relaxation of a slab in our DFT code, 5 runs (72 to 232 atoms): 66 to 3,073 s each on 16 vCPUs (Intel Xeon).", "r²SCAN+rVV10 single point of a slab in our DFT code, 5 runs (72 to 232 atoms): 61 to 880 s each on 16 vCPUs (Intel Xeon)."]}